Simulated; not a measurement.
{"material": "Fm-3m LaTe(100) on Fm-3m ScN(100)", "family": "metals on semiconductors and insulators", "design": {"substrate": "ScN", "film": "LaTe", "fit": 1}, "method": "One abrupt interface between two stoichiometric slabs in vacuum, at 0 K, with the film strained to the substrate. Indices are on the axes of each space group's standard setting. Each crystal was relaxed beforehand in r²SCAN+rVV10 in VASP. The learned potential PET-MAD ranked its faces and endings, and with D3 chose the arrangement, and but for magnetic metals and some other magnets set the film's thinning and inner displacements and each slab's far face, which DFT holds as they are. r²SCAN+rVV10 in our DFT code (PAW, 480 eV, dipole correction) relaxed up to 6 Å on each side of the interface, and the same atoms of each slab alone, for up to three pairs of endings. The values are those of the pair with the highest work of separation less the cost of its two cuts, which is the potential's less what the bare slabs gain in DFT. Band edges are those of the unstrained bulk crystals in HSE06, plus any spin–orbit shift from r²SCAN in VASP, lined up by the atoms' potentials in each slab's middle, and followed to the interface along any field there.", "check_against_measurements": {"summary": "The barriers were compared with published measurements on 249 pairs, whatever face was measured and with a pair's two barriers related by its measured gap, and were 0.45 eV off for electrons and 0.53 for holes (root mean square), with the largest misses on wide gaps. Their differences between two substrates under one metal beat predicting none, though for electrons only narrowly without the gaps of over 5 eV, but those between two metals on one substrate didn't: they were 0.44 eV off against 0.38, though 70% of those measured at 0.2 eV or more had the right sign. The works were compared with those of 62 pairs, mostly from liquid drops on ceramics or glass and then raised by 28% (the median by which the solid metals' calculated surface energies exceed their liquids' measured surface tensions), and were 0.76 J/m² too high on average, most of all on nitrides, SiC and diamond, and their differences were worse than predicting none (1.04 against 0.54 J/m²). The dipole is unchecked. Where two metals' barriers were calculated to differ by 0.65 eV or more, the measured difference was typically a third of that, so a ranking of metals is the calculation's, and may not hold in real contacts. The 25 electron barriers that were calculated at 0.6 eV or less, with 1.5 eV or more for holes, were 0.5 eV too low on average. About a fifth of the library was added after this comparison: most of its magnets, ordered alloys and semimetals, every crystal of over 24 atoms, and those with Pr, Nd or a noble gas. Eleven electron barriers with those metals, seven of them Cr's, were then 0.77 eV off, or 0.43 without Cr on BN, which was 2.2 eV too low. Three more were stopped unfinished.", "properties": {"electron barrier": {"bar": "missed, with an error in a change of substrate of 0.63 eV, against a bar of 0.40 and 1.31 for predicting no change", "least_change_taken_as_resolved": "0.65 eV"}, "hole barrier": {"bar": "missed, with an error in a change of substrate of 0.80 eV, against a bar of 0.40 and 1.71 for predicting no change", "least_change_taken_as_resolved": "0.8 eV"}}, "failed": {"a barrier's change between two metals on one substrate": "an error of 0.44 eV, against a bar of 0.40 and 0.38 for predicting no change", "work of separation": "an error in a change of 1.04 J/m², against a bar of 0.45 and 0.54 for predicting no change"}}, "known_limit": "Against measurements of liquid metals on crystals with a gap, this method's works of separation did worse than predicting no change. They are those of ideal, clean faces, and can be many times the measured ones, above all on diamond, SiC and nitrides. Our DFT code often warns that a k-mesh, which is shifted off Γ, lacks the crystal's symmetry. For 107 bulk crystals with that warning, the HSE06 gaps were within 0.1 eV of VASP's. Its effect on the slabs is untested.", "warnings": ["Nothing tests how far the two crystals would react in time, or whether this interface could be grown. Other faces, endings or oxygen contents can give very different values."], "caution": "Some of these results are doubtful; see the notes after them.", "substrate": {"formula": "ScN", "space_group": "Fm-3m", "lattice_lengths_A": [4.503, 4.503, 4.503], "face": "(100)", "cells_in_the_ending": 1, "outer_planes_before_relaxing": "ScN, ScN at 2.3 Å", "on_the_relaxed_bare_face": "each element's outermost atom lies at a depth of 0.0 Å for N and 0.0 Å for Sc", "hse06_gap_eV": 0.92, "r2scan_rvv10_gap_without_spin_orbit_coupling_eV": 0.32, "spin_orbit_coupling_included": false, "bare_ionisation_energy_eV": 4.22, "bare_electron_affinity_eV": 3.3}, "film": {"formula": "LaTe", "space_group": "Fm-3m", "lattice_lengths_A": [6.466, 6.466, 6.466], "face": "(100)", "cells_in_the_ending": 1, "outer_planes_before_relaxing": "LaTe, LaTe at 3.2 Å", "on_the_relaxed_bare_face": "each element's outermost atom lies at a depth of 0.0 Å for Te and 0.5 Å for La", "note": "The lattice lengths are the unstrained crystal's, and the bare levels the strained film's.", "bare_work_function_eV": 2.95}, "fit": "1 cell of LaTe(100) on 2 of ScN(100), with [01-1] along [001], in 20.3 Å² and 48 atoms; the film is strained by −1.5% and −1.5% in the plane and +0.6% along its normal", "values": {"electron_barrier_eV": -0.17, "hole_barrier_eV": 1.09, "work_of_separation_J_per_m2": 0.93, "shortest_distance_across_A": 2.66, "interface_dipole_eV": -0.18}, "standard_errors": {"electron_barrier_eV": 0.2, "hole_barrier_eV": 0.2, "interface_dipole_eV": 0.2}, "definitions": {"electron_barrier_eV": "The substrate's conduction edge less the Fermi level.", "hole_barrier_eV": "The Fermi level less the substrate's valence edge.", "work_of_separation_J_per_m2": "The energy to part the interface into two relaxed slabs, with the film still strained.", "shortest_distance_across_A": "The shortest distance between an atom of the substrate and one of the film.", "interface_dipole_eV": "How far joining raises the film's levels against the substrate's, from where a common vacuum level puts them.", "standard_errors": "Rough allowances for tied endings, a field in a slab, charge in r²SCAN's bands or a semimetal's gap on the k-mesh. They aren't statistical, and leave out the method's own error."}, "search": ["the learned potential PET-MAD, with D3's dispersion, relaxed 32 placings, and has a work of separation of 0.97 J/m² for this one", "ScN ends, before relaxing and in one cell of its face, in ScN, ScN at 2.3 Å", "LaTe ends, before relaxing and in one cell of its face, in LaTe, LaTe at 3.2 Å"], "other_endings": [], "bonding": "shortest distance across 2.66 Å (La–N, the film's atom first); contacts within 1.17 times their covalent radii and 0.7 Å of both atoms' shortest: La–N 4.9 per nm² at 2.66 Å", "structure": {"cell_A": [[3.184, 3.184, 0.0], [-3.184, 3.184, 0.0], [0.0, 0.0, 46.08]], "symbols": "Sc N Sc N Sc N Sc N Sc N Sc N Sc N Sc N Sc N Sc N Sc N Sc N Sc N Sc N Sc N Sc N Sc N Sc N Sc N Sc N La Te La Te La Te La Te", "substrate_atoms": 40, "positions_from_the_learned_potential_A": [[-1.59, 4.78, 6.53], [0.0, 6.37, 6.51], [-3.18, 3.18, 8.71], [1.59, 1.59, 8.69], [1.59, 1.59, 10.93], [0.0, 0.0, 10.93], [0.0, 0.0, 13.18], [1.59, 1.59, 13.18], [1.59, 1.59, 15.43], [0.0, 0.0, 15.43], [0.0, 6.37, 17.68], [-1.59, 4.78, 17.68], [1.59, 1.59, 19.93], [-3.18, 3.18, 19.93], [-3.18, 3.18, 22.13], [-1.59, 4.78, 22.19], [1.59, 1.59, 24.31], [-0.0, 0.0, 24.43], [-0.0, 0.0, 26.57], [1.59, 1.59, 27.01], [1.59, 4.78, 6.53], [0.0, 3.18, 6.51], [0.0, 3.18, 8.71], [1.59, 4.78, 8.69], [-1.59, 1.59, 10.93], [-0.0, 3.18, 10.93], [0.0, 3.18, 13.18], [1.59, 4.78, 13.18], [1.59, 4.78, 15.43], [0.0, 3.18, 15.43], [0.0, 3.18, 17.68], [1.59, 4.78, 17.68], [1.59, 4.78, 19.93], [0.0, 3.18, 19.93], [0.0, 3.18, 22.13], [-1.59, 1.59, 22.14], [1.59, 4.78, 24.38], [0.0, 3.18, 24.43], [-0.0, 3.18, 26.57], [-1.59, 1.59, 26.49], [-1.57, 1.67, 39.13], [1.61, 1.67, 39.57], [1.62, 1.66, 36.22], [-1.57, 1.66, 36.04], [-1.56, 1.59, 32.92], [-1.56, 4.78, 32.86], [-1.57, 4.78, 29.51], [-1.57, 1.59, 29.67]], "relaxed_positions_A": [[-1.59, 4.78, 6.53], [0.0, 6.37, 6.51], [-3.18, 3.18, 8.71], [1.59, 1.59, 8.69], [1.59, 1.59, 10.93], [0.0, 0.0, 10.93], [0.0, 0.0, 13.18], [1.59, 1.59, 13.18], [1.59, 1.59, 15.43], [0.0, 0.0, 15.43], [0.0, 6.37, 17.68], [-1.59, 4.78, 17.68], [1.59, 1.59, 19.93], [-3.18, 3.18, 19.93], [-3.18, 3.18, 22.16], [-1.59, 4.78, 22.21], [1.59, 1.59, 24.36], [0.0, 0.0, 24.44], [0.0, 0.0, 26.62], [1.59, 1.59, 26.93], [1.59, 4.78, 6.53], [0.0, 3.18, 6.51], [0.0, 3.18, 8.71], [1.59, 4.78, 8.69], [-1.59, 1.59, 10.93], [0.0, 3.18, 10.93], [0.0, 3.18, 13.18], [1.59, 4.78, 13.18], [1.59, 4.78, 15.43], [0.0, 3.18, 15.43], [0.0, 3.18, 17.68], [1.59, 4.78, 17.68], [1.59, 4.78, 19.93], [0.0, 3.18, 19.93], [0.0, 3.18, 22.16], [-1.59, 1.59, 22.15], [1.59, 4.78, 24.41], [0.0, 3.18, 24.44], [-0.0, 3.18, 26.62], [-1.59, 1.59, 26.5], [-1.58, 1.62, 39.17], [1.6, 1.61, 39.62], [1.6, 1.61, 36.26], [-1.58, 1.61, 36.08], [-1.58, 1.59, 32.91], [-1.58, 4.78, 32.93], [-1.58, 4.78, 29.59], [-1.58, 1.59, 29.67]], "largest_force_eV_per_A": 0.054}, "notes_on_the_results": {"warnings": ["The Fermi level has reached r²SCAN's own conduction band, whose carriers hold it back, so the barriers are less sure. The edges are read just behind the relaxed atoms.", "A negative barrier's size isn't reliable, since the edges were corrected after the charge had settled, and the k-mesh misses the band's extremum. It means that there is little or no barrier, and that the other is about the gap."]}, "run_times": ["structure search with the learned potential PET-MAD and D3 (48 atoms): 95 s on 16 vCPUs (AMD EPYC).", "r²SCAN+rVV10 potentials and edges of a bulk crystal in our DFT code (2 atoms): 3 s on 16 vCPUs (AMD EPYC).", "HSE06 band edges of a bulk crystal in our DFT code (2 atoms): 4 s on 16 vCPUs (AMD EPYC).", "r²SCAN+rVV10 relaxation of a slab in our DFT code, 3 runs (8 to 48 atoms): 20 to 160 s each on 16 vCPUs (AMD EPYC, Intel Xeon).", "r²SCAN+rVV10 single point of a slab in our DFT code, 3 runs (8 to 48 atoms): 17 to 144 s each on 16 vCPUs (AMD EPYC, Intel Xeon)."]}